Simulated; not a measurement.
{"series": "Diffusion of In along interfaces of Rh (fcc)", "what_changes": "the liner or cap", "about": "These values are gathered from the members' own records, and the series may have further members that aren't given here. A pair of members is compared in the methods that have both. The methods disagree on it if two put it in opposite orders, each by more than any stated margin, and it's otherwise too close to tell if one is within that margin. Signs are counted likewise. A percentage is null where the mean size is within the margin. Agreement between methods doesn't show that they're right.", "quantities": [{"quantity": "activation energy in the easiest direction, in eV", "methods_and_checks": ["r²SCAN forms and saddles in the DFT code, from a learned potential's search, with the other methods as single points on those structures, scaled to their own lattices. They're at 0 K, with one defect in a small periodic cell. Each activation energy counts from the lowest state in its own cell, so an interface that binds the mover can have a higher one than the crystal and still carry more. H, B, C, N and O were made to travel only as interstitials. Guests weren't tried inside the liner or cap. This sort missed its lab check, of activation energies along wires' interfaces. Differences between liners or caps were off by 0.39 eV, or 128% of their measured size. Real liners and caps are often amorphous, and ours are crystals."], "members": [{"member": "coincidence interface of Rh(111) with O-terminated α-quartz SiO2(0001)", "note": "For In as an interstitial, or on a site beside an interstitial Rh atom, at the interface: the host can rebuild around it into a structure that is 0.52 eV lower in r²SCAN, at the relaxations' settings. That was set aside, so its forms here are only metastable, and a route through rebuilt ones might have a lower top. For In as an interstitial, or on a site beside an interstitial Rh atom, at the interface: its highest hop along [-101] moves 5 atoms at once, by 7.3 Å in all, in a cell only 9.7 Å wide, so its barrier may depend on that width.", "r²SCAN": 2.34, "PBEsol": 2.71, "RPBE": 2.54}, {"member": "coincidence interface of Rh(111) with Ti-terminated TiN(111)", "note": "For In in place of Rh, with one Rh vacancy, at the interface: the host can rebuild around it into a structure that is 0.55 eV lower in r²SCAN, at the relaxations' settings. That was set aside, so its forms here are only metastable, and a route through rebuilt ones might have a lower top.", "r²SCAN": 3.15, "PBEsol": 3.38, "RPBE": 2.92}, {"member": "coincidence interface of Rh(111) with β-Si3N4(0001)", "r²SCAN": 2.87, "PBEsol": 3.05, "RPBE": 2.58}], "agreement": {"margin": 0.05, "all methods": {"on_each_member's_sign": {"agree": 3, "disagree": 0}, "on_each_pair's_order": {"agree": 2, "disagree": 0, "too_close_to_tell": 1}}, "PBEsol against r²SCAN": {"on_each_member's_sign": {"agree": 3, "disagree": 0}, "on_each_pair's_order": {"agree": 3, "disagree": 0}, "mean_difference": 0.26, "mean_absolute_difference_as_percent_of_the_mean_size": 9.3, "mean_absolute_difference_in_changes_between_members_as_percent_of_their_mean_size": 23.5}, "RPBE against r²SCAN": {"on_each_member's_sign": {"agree": 3, "disagree": 0}, "on_each_pair's_order": {"agree": 2, "disagree": 0, "too_close_to_tell": 1}, "mean_difference": -0.107, "mean_absolute_difference_as_percent_of_the_mean_size": 8.6, "mean_absolute_difference_in_changes_between_members_as_percent_of_their_mean_size": 60.5}}}, {"quantity": "segregation energy of the lowest state, in eV (negative where it's bound)", "methods_and_checks": ["r²SCAN forms and saddles in the DFT code, from a learned potential's search, with the other methods as single points on those structures, scaled to their own lattices. They're at 0 K, with one defect in a small periodic cell. Each activation energy counts from the lowest state in its own cell, so an interface that binds the mover can have a higher one than the crystal and still carry more. H, B, C, N and O were made to travel only as interstitials. Guests weren't tried inside the liner or cap. This sort missed its lab check, of activation energies along wires' interfaces. Differences between liners or caps were off by 0.39 eV, or 128% of their measured size. Real liners and caps are often amorphous, and ours are crystals."], "members": [{"member": "coincidence interface of Rh(111) with O-terminated α-quartz SiO2(0001)", "note": "For In as an interstitial, or on a site beside an interstitial Rh atom, at the interface: the host can rebuild around it into a structure that is 0.52 eV lower in r²SCAN, at the relaxations' settings. That was set aside, so its forms here are only metastable, and a route through rebuilt ones might have a lower top. For In as an interstitial, or on a site beside an interstitial Rh atom, at the interface: its highest hop along [-101] moves 5 atoms at once, by 7.3 Å in all, in a cell only 9.7 Å wide, so its barrier may depend on that width.", "r²SCAN": -1.15, "PBEsol": -1.36, "RPBE": -1.45}, {"member": "coincidence interface of Rh(111) with Ti-terminated TiN(111)", "note": "For In in place of Rh, with one Rh vacancy, at the interface: the host can rebuild around it into a structure that is 0.55 eV lower in r²SCAN, at the relaxations' settings. That was set aside, so its forms here are only metastable, and a route through rebuilt ones might have a lower top.", "r²SCAN": -0.26, "PBEsol": -0.26, "RPBE": -0.27}, {"member": "coincidence interface of Rh(111) with β-Si3N4(0001)", "r²SCAN": -0.76, "PBEsol": -0.82, "RPBE": -0.71}], "agreement": {"margin": 0.05, "all methods": {"on_each_member's_sign": {"agree": 3, "disagree": 0}, "on_each_pair's_order": {"agree": 3, "disagree": 0}}, "PBEsol against r²SCAN": {"on_each_member's_sign": {"agree": 3, "disagree": 0}, "on_each_pair's_order": {"agree": 3, "disagree": 0}, "mean_difference": -0.09, "mean_absolute_difference_as_percent_of_the_mean_size": 12.4, "mean_absolute_difference_in_changes_between_members_as_percent_of_their_mean_size": 23.6}, "RPBE against r²SCAN": {"on_each_member's_sign": {"agree": 3, "disagree": 0}, "on_each_pair's_order": {"agree": 3, "disagree": 0}, "mean_difference": -0.0867, "mean_absolute_difference_as_percent_of_the_mean_size": 16.6, "mean_absolute_difference_in_changes_between_members_as_percent_of_their_mean_size": 39.3}}}, {"quantity": "activation energy in the easiest direction less the perfect crystal's, in eV", "methods_and_checks": ["r²SCAN forms and saddles in the DFT code, from a learned potential's search, with the other methods as single points on those structures, scaled to their own lattices. They're at 0 K, with one defect in a small periodic cell. Each activation energy counts from the lowest state in its own cell, so an interface that binds the mover can have a higher one than the crystal and still carry more. H, B, C, N and O were made to travel only as interstitials. Guests weren't tried inside the liner or cap. This sort missed its lab check, of activation energies along wires' interfaces. Differences between liners or caps were off by 0.39 eV, or 128% of their measured size. Real liners and caps are often amorphous, and ours are crystals."], "members": [{"member": "coincidence interface of Rh(111) with O-terminated α-quartz SiO2(0001)", "note": "For In as an interstitial, or on a site beside an interstitial Rh atom, at the interface: the host can rebuild around it into a structure that is 0.52 eV lower in r²SCAN, at the relaxations' settings. That was set aside, so its forms here are only metastable, and a route through rebuilt ones might have a lower top. For In as an interstitial, or on a site beside an interstitial Rh atom, at the interface: its highest hop along [-101] moves 5 atoms at once, by 7.3 Å in all, in a cell only 9.7 Å wide, so its barrier may depend on that width.", "r²SCAN": -1.09, "PBEsol": -1.06, "RPBE": -0.63}, {"member": "coincidence interface of Rh(111) with Ti-terminated TiN(111)", "note": "For In in place of Rh, with one Rh vacancy, at the interface: the host can rebuild around it into a structure that is 0.55 eV lower in r²SCAN, at the relaxations' settings. That was set aside, so its forms here are only metastable, and a route through rebuilt ones might have a lower top.", "r²SCAN": -0.28, "PBEsol": -0.39, "RPBE": -0.25}, {"member": "coincidence interface of Rh(111) with β-Si3N4(0001)", "r²SCAN": -0.55, "PBEsol": -0.71, "RPBE": -0.59}], "agreement": {"margin": 0.05, "all methods": {"on_each_member's_sign": {"agree": 3, "disagree": 0}, "on_each_pair's_order": {"agree": 2, "disagree": 0, "too_close_to_tell": 1}}, "PBEsol against r²SCAN": {"on_each_member's_sign": {"agree": 3, "disagree": 0}, "on_each_pair's_order": {"agree": 3, "disagree": 0}, "mean_difference": -0.08, "mean_absolute_difference_as_percent_of_the_mean_size": 15.6, "mean_absolute_difference_in_changes_between_members_as_percent_of_their_mean_size": 23.5}, "RPBE against r²SCAN": {"on_each_member's_sign": {"agree": 3, "disagree": 0}, "on_each_pair's_order": {"agree": 2, "disagree": 0, "too_close_to_tell": 1}, "mean_difference": 0.15, "mean_absolute_difference_as_percent_of_the_mean_size": 27.6, "mean_absolute_difference_in_changes_between_members_as_percent_of_their_mean_size": 61.7}}}, {"quantity": "activation energy of that mover's dilute flux in the easiest direction less the perfect crystal's, in eV (with the segregation energy counted)", "methods_and_checks": ["r²SCAN forms and saddles in the DFT code, from a learned potential's search, with the other methods as single points on those structures, scaled to their own lattices. They're at 0 K, with one defect in a small periodic cell. Each activation energy counts from the lowest state in its own cell, so an interface that binds the mover can have a higher one than the crystal and still carry more. H, B, C, N and O were made to travel only as interstitials. Guests weren't tried inside the liner or cap. This sort missed its lab check, of activation energies along wires' interfaces. Differences between liners or caps were off by 0.39 eV, or 128% of their measured size. Real liners and caps are often amorphous, and ours are crystals."], "members": [{"member": "coincidence interface of Rh(111) with O-terminated α-quartz SiO2(0001)", "note": "For In as an interstitial, or on a site beside an interstitial Rh atom, at the interface: the host can rebuild around it into a structure that is 0.52 eV lower in r²SCAN, at the relaxations' settings. That was set aside, so its forms here are only metastable, and a route through rebuilt ones might have a lower top. For In as an interstitial, or on a site beside an interstitial Rh atom, at the interface: its highest hop along [-101] moves 5 atoms at once, by 7.3 Å in all, in a cell only 9.7 Å wide, so its barrier may depend on that width.", "r²SCAN": -2.23, "PBEsol": -2.41, "RPBE": -2.08}, {"member": "coincidence interface of Rh(111) with Ti-terminated TiN(111)", "note": "For In in place of Rh, with one Rh vacancy, at the interface: the host can rebuild around it into a structure that is 0.55 eV lower in r²SCAN, at the relaxations' settings. That was set aside, so its forms here are only metastable, and a route through rebuilt ones might have a lower top.", "r²SCAN": -0.54, "PBEsol": -0.65, "RPBE": -0.52}, {"member": "coincidence interface of Rh(111) with β-Si3N4(0001)", "r²SCAN": -1.31, "PBEsol": -1.53, "RPBE": -1.3}], "agreement": {"margin": 0.05, "all methods": {"on_each_member's_sign": {"agree": 3, "disagree": 0}, "on_each_pair's_order": {"agree": 3, "disagree": 0}}, "PBEsol against r²SCAN": {"on_each_member's_sign": {"agree": 3, "disagree": 0}, "on_each_pair's_order": {"agree": 3, "disagree": 0}, "mean_difference": -0.17, "mean_absolute_difference_as_percent_of_the_mean_size": 12.5, "mean_absolute_difference_in_changes_between_members_as_percent_of_their_mean_size": 6.5}, "RPBE against r²SCAN": {"on_each_member's_sign": {"agree": 3, "disagree": 0}, "on_each_pair's_order": {"agree": 3, "disagree": 0}, "mean_difference": 0.06, "mean_absolute_difference_as_percent_of_the_mean_size": 4.4, "mean_absolute_difference_in_changes_between_members_as_percent_of_their_mean_size": 8.3}}}]}